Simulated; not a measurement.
{"formula": "CoPd2Te6", "space_group": "P-31m", "property": "orbital make-up of the electronic states", "method": {"name": "r²SCAN+rVV10, with Löwdin's projections of the states", "program": "our DFT code", "known_error": "In our tests on 61 crystals, our DFT code and VASP agreed within 0.05 eV on a centre and 1 point on a share nine times in ten, but another choice of orbitals often changes a share by 10 to 60% of itself, and typically moves a centre by 0.1 eV, or by 0.3 for an early metal's d and 0.7 for a metal's p."}, "notes": ["Our DFT code projects the states on free atoms' orbitals, made orthogonal by Löwdin's method, and our own script averages over energy, so counts and shares are approximate.", "A shell's centre is the mean energy of the middle 80% of its filled states, over all its element's atoms, and its marks are the means around their 10% and 90% points. Its count includes its share of the bonds, so a formally empty shell has one too.", "Energies are from the Fermi level, and states are counted down to −12 eV, or −17 for Te 5s and Te 5p. A shell may have gaps between its marks, so its centre is a mean and needn't be a level. Weight in a distant band can pull a mark far out, and the centre too.", "Densities of states are of both spins, and are converged to about 5%, except beside narrow peaks and in dips. Those at the Fermi level are averaged over about 0.1 eV, so beside a steep edge they take in its tail.", "The rest of the states lies in shells that aren't named, such as most elements' outer s, or in no orbital, as between the atoms. Most metals' empty p shells aren't projected on, so their neighbours' counts and shares take in part of that weight.", "These states are calculated without spin–orbit coupling, which would split Te 5p."], "values": {"filled_shells": {"Co 3d": {"electrons_per_atom": 8.0, "centre_eV": -1.82, "lower_mark_eV": -3.6, "upper_mark_eV": -0.8}, "Pd 4d": {"electrons_per_atom": 9.1, "centre_eV": -3.79, "lower_mark_eV": -5.4, "upper_mark_eV": -2.2}, "Te 5s": {"electrons_per_atom": 1.9, "centre_eV": -11.65, "lower_mark_eV": -13.0, "upper_mark_eV": -7.0}, "Te 5p": {"electrons_per_atom": 4.1, "centre_eV": -3.44, "lower_mark_eV": -5.9, "upper_mark_eV": -0.8}}, "states_at_the_fermi_level_per_eV_per_atom": 0.34, "mean_states_per_eV_per_atom_in_ranges_from_the_fermi_level": {"−1.5 to 0 eV": 0.69, "−0.3 to 0 eV": 0.37, "0 to 0.3 eV": 0.35, "0 to 1.5 eV": 0.5}, "shares_at_the_fermi_level_percent": {"Te 5p": 67, "Pd 4d": 14, "Co 3d": 11, "Te 5s": 5, "the rest": 4}, "states_at_the_fermi_level_per_eV_per_atom_of_its_element": {"Co 3d": 0.33, "Pd 4d": 0.21, "Te 5s": 0.023, "Te 5p": 0.34}}, "structure": {"cell": {"a": 6.883, "c": 5.224}, "sites": [["Co", "1a", 0, 0, 0], ["Pd", "2c", "1/3", "2/3", 0], ["Te", "6k", 0.3166, 0, 0.2549]], "relaxed_in": "r²SCAN+rVV10", "starting_structure": "a guess, made by putting other elements into another crystal's structure, and relaxing or resizing it with learned potentials"}, "ground_state": {"method": "r²SCAN+rVV10", "program": "our DFT code", "energy_above_hull_meV_per_atom": 0, "magnetic_order": "none"}, "notes_on_the_results": {"notes": ["Within 1.5 eV of the Fermi level the density of states, per eV and atom and averaged over about 0.1 eV, is highest (1.14) at −1.20 eV. Within 1.5 eV of the Fermi level it is lowest (0.34) at +0.15 eV."]}, "run_times": {"this_property": ["Our DFT code, r²SCAN+rVV10 single point with density of states (9 atoms, 252 k-points, 1,573-point k-mesh for the density of states): 20 s on 16 vCPUs (AMD EPYC)."]}}